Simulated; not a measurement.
{"solid": "NbZn2", "about": "A crystal that was tested as a rival to conductors in their atomic layer deposition. It may be unstable, or no solid at these temperatures. It was relaxed from a database's structure, with no shaking. No other forms were searched, so this needn't be the lowest or the usual one.", "method": "Plane-wave PAW DFT, with no Hubbard U or spin–orbit coupling. rev-vdW-DF2 made the structures, and the other functionals are single points on those. Each energy had a search for lower electronic states, and is extrapolated to no smearing. optB88-vdW is close kin to rev-vdW-DF2, so their agreement shows little, and RPBE has no dispersion, which leaves layered and molecular crystals strained or unbound. Every functional's thermal terms come from rev-vdW-DF2's harmonic phonons (by phonopy), at a fixed volume, with no electronic, magnetic or configurational entropy. Melting, sublimation and other changes of phase are ignored.", "lab_check": "This sort of solid hasn't been checked against measurements here.", "formation_in_eV_an_atom": {"from": "solid Nb and solid Zn", "static_energy": {"rev-vdW-DF2": -0.16, "r²SCAN+rVV10": -0.245, "optB88-vdW": -0.144, "RPBE": -0.136}, "agreement_on_that": "The methods agree on the sign, and range over 0.11 eV an atom, or 64% of their mean.", "enthalpy_at_298_K": {"rev-vdW-DF2": -0.158, "r²SCAN+rVV10": -0.243, "optB88-vdW": -0.142, "RPBE": -0.134}, "free_energy_at_200_°C": {"rev-vdW-DF2": -0.116, "r²SCAN+rVV10": -0.201, "optB88-vdW": -0.1, "RPBE": -0.092}, "free_energy_at_300_°C": {"rev-vdW-DF2": -0.107, "r²SCAN+rVV10": -0.192, "optB88-vdW": -0.091, "RPBE": -0.083}, "free_energy_at_400_°C": {"rev-vdW-DF2": -0.098, "r²SCAN+rVV10": -0.183, "optB88-vdW": -0.082, "RPBE": -0.074}}, "in_rev-vdW-DF2": {"space_group": "P6_3/mmc (194)", "volume_in_Å³_an_atom": 14.86, "shortest_distances_in_Å": {"Nb–Nb": 2.944, "Nb–Zn": 2.916, "Zn–Zn": 2.423}, "structure": {"cell": {"a_Å": 5.034, "b_Å": 5.034, "c_Å": 16.244, "alpha": 90.0, "beta": 90.0, "gamma": 120.0}, "fractional_positions": "Nb 0.3333 0.6667 0.6570; Nb 0.6667 0.3333 0.1570; Nb 0.6667 0.3333 0.3430; Nb 0.3333 0.6667 0.8430; Nb 0.0000 0.0000 0.4094; Nb 0.0000 0.0000 0.9094; Nb 0.0000 0.0000 0.5906; Nb 0.0000 0.0000 0.0906; Zn 0.8396 0.6792 0.7500; Zn 0.1604 0.8396 0.2500; Zn 0.6792 0.8396 0.2500; Zn 0.3208 0.1604 0.7500; Zn 0.8396 0.1604 0.7500; Zn 0.1604 0.3208 0.2500; Zn 0.5000 0.0000 0.5000; Zn 0.5000 0.5000 0.0000; Zn 0.3333 0.6667 0.1269; Zn 0.6667 0.3333 0.6269; Zn 0.6667 0.3333 0.8731; Zn 0.3333 0.6667 0.3731; Zn 0.5000 0.0000 0.0000; Zn 0.5000 0.5000 0.5000; Zn 0.0000 0.5000 0.5000; Zn 0.0000 0.5000 0.0000"}, "phonons": {"atoms_in_the_supercell": 72, "highest_in_cm⁻¹_with_no_LO–TO_splitting": 317, "zero_point_energy_in_eV_an_atom": 0.031, "entropy_at_298_K_in_J/K_a_mole_of_formula_units": 96.6}}, "run_times": ["rev-vdW-DF2 relaxation of a crystal (24 atoms): 9 s on 16 vCPUs (AMD EPYC).", "rev-vdW-DF2 single point, with a search for lower electronic states (24 atoms): 27 s on 16 vCPUs (AMD EPYC).", "r²SCAN+rVV10 single point, with a search for lower electronic states (24 atoms): 52 s on 16 vCPUs (AMD EPYC).", "optB88-vdW single point, with a search for lower electronic states (24 atoms): 25 s on 16 vCPUs (AMD EPYC).", "RPBE single point, with a search for lower electronic states (24 atoms): 18 s on 16 vCPUs (AMD EPYC).", "rev-vdW-DF2 forces for phonopy's finite displacements, in the DFT code (72 atoms): 237 s on 16 vCPUs (AMD EPYC)."]}